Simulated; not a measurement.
{"formula": "Fr3As2Br9", "space_group": "P-3m1", "property": "band gap", "method": {"name": "HSE06, without phonons or spin–orbit coupling, but for the values that name the coupling", "program": "dft", "known_error": "In our tests on 150 semiconductors to which it gave 1 to 4 eV, HSE06 missed the measured gap by 0.3 eV on average, and was up to about 1 eV too narrow in ionic ones."}, "notes": ["The change that spin–orbit coupling makes to the gap is from HSE06 made self-consistent with it.", "The remaining notes are on the crystal's structure and ground state.", "Nearly all the compounds of Fr from which the hull is built are copies of like elements' compounds, so a missing competing phase is likelier than usual."], "structure": {"cell": {"a": 7.707, "c": 9.436}, "sites": [["Fr", "1a", 0, 0, 0], ["Fr", "2d", "1/3", "2/3", 0.3247], ["As", "2d", "1/3", "2/3", 0.8126], ["Br", "3e", 0.5, 0, 0], ["Br", "6i", 0.1751, 0.8249, 0.6694]], "relaxed_in": "r²SCAN+rVV10", "starting_structure": "a guess, made by putting other elements into another crystal's structure, with its cell estimated from like compounds, by learned potentials and a fit to DFT's volumes"}, "values": {"band_gap_eV": 2.61, "gap_type": "direct", "valence_top_at": "Γ", "conduction_bottom_at": "Γ", "least_direct_gap_eV": 2.61, "band_gap_with_spin_orbit_eV": 2.56, "least_direct_gap_with_spin_orbit_eV": 2.56}, "ground_state": {"method": "r²SCAN+rVV10", "program": "dft", "energy_above_hull_meV_per_atom": 0, "band_gap_eV": 2.15, "band_gap_with_spin_orbit_eV": 2.11, "magnetic_order": "none"}, "run_times": {"this_property": ["HSE06 single point with band energies (14 atoms, 18 k-points, bands at 3 k-points): 25 s on 32 vCPUs (Intel Xeon).", "HSE06 single point with band energies (14 atoms, 9 k-points, bands at 1 k-point): 18 s on 16 vCPUs (Intel Xeon).", "HSE06+SOC single point with band energies (14 atoms, 9 k-points, bands at 1 k-point): 5.8 min on 32 vCPUs (Intel Xeon).", "Together these used 3.4 vCPU-hours."]}}